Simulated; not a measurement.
{"reaction": "WCl5 + Si2H6 → WHCl4 + SiH3SiH2Cl", "what": "Exchange of ligands in the gas: Cl on W changes places with H on the Si of Si2H6.", "about": "One reaction of two uncharged molecules in the gas. The first is a precursor for atomic layer or chemical vapour deposition, a fragment of one or the product of its earlier exchanges, and the other a co-reactant, etchant, by-product or radical that it may meet. Such reactions run where doses overlap, and are only analogues of those on a surface. The reaction was listed by rule, so the same pair may react faster in another way, and its molecules may never have been made. Each is taken as a monomer, though some, such as BH3 and many of Al's, dimerise. Formulas show which atoms are joined, and no multiple bonds.", "method": {"program": "PySCF 2.15.1, in Gaussian basis sets with density fitting. Elements beyond Kr have scalar-relativistic core potentials, and lighter ones no relativity.", "search": "The learned potential OrbMol-v2 searched each molecule's shapes, conformers and spins. It sought the path from random guesses with the bonds half made, and by drawing the free molecules together, and followed each saddle down on both sides. Isomers of one complex are taken to interconvert freely.", "structures": "The lowest few forms of each molecule and the lowest path's saddles were relaxed in ωB97X-D3(BJ), in def2-TZVP with def2-SVP on C and H. So were that path's intermediates, and the reactants' complex and the deepest one where the potential binds them by over 34 kJ/mol, in one whole spin. That functional also gave the harmonic vibrations (by finite differences), the dipoles, the Mayer bond orders and the Hirshfeld charges, whose free atoms are spherical, spin-restricted Hartree–Fock ones.", "energies": "Single points on those structures in def2-TZVPD, with no counterpoise correction. ωB97M-V is the main method, and each molecule has the spin that is lowest in it. Open shells are unrestricted, and so is a singlet saddle, pair's complex or molecule with a partly filled d shell, where ωB97X-D3(BJ) finds that lower. Those states were tested for stability only in that functional, from which the others start. The d⁰ molecules of Cr, Ru and Os were tested too, unless a doubt says otherwise, but are taken as open shells only where all four functionals prefer that by 8 kJ/mol or more, since exact exchange favours it. Other singlet molecules are restricted and untested. r²SCAN has no exact exchange, and usually puts barriers too low. Spin–orbit coupling is left out, but for the levels of free O, OH and halogen atoms, which are from separate first-order PBE0 runs in our DFT code.", "CCSD(T)": "On restricted Hartree–Fock orbitals with a frozen core, in def2-TZVPP, plus MP2's change on going to def2-QZVPP. It isn't extrapolated to a complete basis. Transition metals' outer s and p shells, and the d shells of Ga to Br and In to I, are correlated in these valence bases with no counterpoise correction, which overbinds their saddles and complexes (by up to 26 kJ/mol, or 39%, in a few tests in MP2).", "thermal_terms": "Ideal gases at 1 bar, of rigid rotors with unscaled harmonic vibrations, each in one conformer. The entropy of modes under about 100 cm⁻¹ is damped by Grimme's formula. All the methods share these terms.", "rates": "Transition-state theory from the free reactants over each saddle, with Eckart's tunnelling. That is in series with their meeting, as hard spheres 5 Å across, and with the products' parting, by detailed balance with such a meeting (or for a single product, with its falling apart at kT/h). They're forward rates, in the limit of high pressure, with any complex in a steady state. An error of 10 kJ/mol changes one eightfold at 300 °C. The shared entropies' error can be tenfold too, and isn't in the spread."}, "known_errors": ["Against measurements on small molecules, ωB97M-V missed three of our five marks. Its reaction enthalpies are off by 7 kJ/mol on average (8%) in 27 cases with no transition metal, which passed, and by 20 (24%) in 14 with one, which missed. Its 16 rates of abstraction are off threefold on average, which passed. Its 12 other rates are off twentyfold, and their changes between like cases by 106%, which missed. The worst are its only two of transition metals: Ti(NMe2)4 with NH3 is ten million times too slow, for no known reason, and Fe(CO)4 with H2, which changes spin, 20,000 times too fast. Its 20 activation energies are off by 7 kJ/mol (42%), which missed. In that order CCSD(T), which lacks that Ti case, is off by 6%, 16%, elevenfold, eightfold and 21%. Four more cases have no calculated rate. Nearly all the rates are of silanes and germanes, and none is of Mo, W, Ru, Rh or Ir, nor of an exchange between centres, a silylation, an addition to an oxo or a transfer of O.", "In 47 random cases with a rate, most of them small, a separate search from other random starts gave one over ten times higher in 1 (2%), by 300,000 times, and over ten times lower in 2.", "DFT refines only the potential's lowest saddle for a stage, unless that fails. "], "molecules": {"WCl5": {"spin": "doublet", "reacting_bonds": ["W–Cl 2.30 Å, order 1.10"], "charges_e": ["W +0.51"], "dipole_D": 0.77, "symmetry_number": 6}, "Si2H6": {"spin": "singlet", "reacting_bonds": ["Si–H 1.49 Å, order 0.95"], "charges_e": ["Si +0.20"], "dipole_D": 0.0, "symmetry_number": 6}, "WHCl4": {"spin": "doublet", "reacting_bonds": ["W–H 1.68 Å, order 0.93"], "charges_e": ["W +0.49"], "dipole_D": 1.07, "symmetry_number": 1}, "SiH3SiH2Cl": {"spin": "singlet", "reacting_bonds": ["Si–Cl 2.06 Å, order 1.11"], "charges_e": ["Si +0.25"], "dipole_D": 1.44, "symmetry_number": 1}}, "reaction_enthalpy_at_298_K_kJ_mol": {"ωB97M-V": -6.9, "PW6B95-D3(BJ)": 3.2, "PBE0-D3(BJ)": -0.2, "r²SCAN-D4": 7.7, "CCSD(T)": 0.0, "range": "14.6 kJ/mol, of values near zero", "signs": "differ"}, "of_which_zero_point_kJ_mol": 3.3, "reaction_entropy_at_298_K_J_mol_K": 36.7, "ωB97M-V_reaction_free_energy_at_1_bar_kJ_mol": {"100 °C": -20.5, "200 °C": -23.9, "300 °C": -27.2, "400 °C": -30.5}, "paths": [{"whole_spin": "doublet", "tries": 192, "path": "The lowest found. A lower one may exist.", "stages": [{"saddle_between": "the reactants' complex and the products' complex, by descents in DFT", "imaginary_mode_cm-1": "137i", "enthalpy_over_the_free_reactants_at_298_K_kJ_mol": {"ωB97M-V": 50.5, "PW6B95-D3(BJ)": 45.5, "PBE0-D3(BJ)": 45.4, "r²SCAN-D4": 57.8, "range": "12.4 kJ/mol, 25% of their mean size", "signs": "agree"}, "of_which_zero_point_kJ_mol": 7.1, "entropy_at_298_K_J_mol_K": -162.2, "parting": ["W–Cl 2.50 Å, order 0.53", "Si–H 1.76 Å, order 0.32"], "forming": ["W–H 1.76 Å, order 0.57", "Si–Cl 2.36 Å, order 0.61"], "other_bonds_between_the_two": ["W–Si 3.12 Å, order 0.18"], "charge_on_the_first_reactants_atoms_e": -0.02, "spin_on_them": 1.0, "structure_Å": "W 0.00 0.00 0.00; Cl 1.80 0.87 -1.09; Cl 0.11 1.70 1.47; Cl -1.06 -1.26 1.62; Cl -1.70 0.45 -1.38; Cl 0.17 -2.07 -1.40; Si 1.34 -2.76 0.53; H 1.34 -1.00 0.54; H 2.63 -2.82 -0.20; H 1.64 -2.45 1.96; Si 0.10 -4.73 0.50; H 0.62 -5.65 1.55; H 0.23 -5.36 -0.84; H -1.33 -4.42 0.76"}], "lowest_complexes_found": [{"what": "the products' complex", "enthalpy_over_the_free_reactants_at_298_K_kJ_mol": {"ωB97M-V": -30.6, "PW6B95-D3(BJ)": -25.0, "PBE0-D3(BJ)": -24.8, "r²SCAN-D4": -10.4, "range": "20.2 kJ/mol, 89% of their mean size", "signs": "agree"}, "entropy_at_298_K_J_mol_K": -147.0, "parting": ["W–Cl 2.69 Å, order 0.33", "Si–H 2.51 Å, order 0.03"], "forming": ["W–H 1.69 Å, order 0.88", "Si–Cl 2.11 Å, order 0.95"], "charge_on_the_first_reactants_atoms_e": -0.11, "spin_on_them": 1.01}]}], "rates": {"°C": [100, 200, 300, 400], "log10_rate_constant_cm3_per_molecule_and_s": {"ωB97M-V": [-22.0, -20.4, -19.3, -18.6], "PW6B95-D3(BJ)": [-21.3, -19.9, -18.9, -18.2], "PBE0-D3(BJ)": [-21.3, -19.8, -18.9, -18.2], "r²SCAN-D4": [-23.0, -21.2, -20.0, -19.1], "range": [1.7, 1.4, 1.1, 0.9]}, "ωB97M-V_log10_chance_per_collision": [-12.5, -10.9, -9.9, -9.2], "ωB97M-V_limited_at_300_°C_by": "a saddle", "ωB97M-V_tunnelling_factor_at_the_highest_saddle": [1.0, 1.0, 1.0, 1.0]}, "doubts": ["An open 5d shell has strong spin–orbit coupling, which is left out, and can move these energies by tens of kJ/mol."], "run_times": ["search over shapes, conformers and spins, with the learned potential OrbMol-v2, 4 runs (6 to 8 atoms): 12 to 28 s each on 4 vCPUs (AMD EPYC, Intel Xeon).", "ωB97X-D3(BJ) relaxations and vibrations, and single points in four functionals, in PySCF, 2 runs (6 atoms): 1,281 to 1,793 s each on 16 vCPUs (AMD EPYC).", "ωB97X-D3(BJ) relaxations and vibrations, and single points in four functionals, in PySCF, 2 runs (8 atoms): 60 to 114 s each on 4 vCPUs (AMD EPYC, Intel Xeon).", "search for a reaction's path, with the learned potential OrbMol-v2, 2 runs (14 atoms): 294 to 744 s each on 16 vCPUs (AMD EPYC, Intel Xeon).", "ωB97X-D3(BJ) saddle search and vibrations, and single points in four functionals, in PySCF (14 atoms): 6,399 s on 16 vCPUs (AMD EPYC).", "ωB97X-D3(BJ) relaxation of a complex, its vibrations, and single points in four functionals, in PySCF (14 atoms): 2,613 s on 16 vCPUs (AMD EPYC).", "CCSD(T) in a triple-zeta basis, and MP2 in that and a quadruple-zeta one, in PySCF, 2 runs (6 atoms): 2,013 to 5,439 s each on 16 vCPUs (AMD EPYC).", "CCSD(T) in a triple-zeta basis, and MP2 in that and a quadruple-zeta one, in PySCF, 2 runs (8 atoms): 59 to 179 s each on 4 vCPUs (AMD EPYC)."]}